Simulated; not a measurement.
{"formula": "AgBi6O4(PO4)4", "space_group": "P-1", "property": "orbital make-up of the electronic states", "method": {"name": "r²SCAN, with Löwdin's projections of the states", "program": "our DFT code", "known_error": "In our tests on 61 crystals, our DFT code and VASP agreed within 0.05 eV on a centre and 1 point on a share nine times in ten, but another choice of orbitals often changes a share by 10 to 60% of itself, and typically moves a centre by 0.1 eV, or by 0.3 for an early metal's d and 0.7 for a metal's p."}, "notes": ["Our DFT code projects the states on free atoms' orbitals, made orthogonal by Löwdin's method, and our own script averages over energy, so counts and shares are approximate.", "A shell's centre is the mean energy of the middle 80% of its filled states, over all its element's atoms, and its marks are the means around their 10% and 90% points. Its count includes its share of the bonds, so a formally empty shell has one too.", "What a shell has below the lowest energy that is counted, as in the 2s bands of N, O and F, is left out, so its count can be short.", "Energies are from the valence-band top, and states are counted down to −12 eV, or −17 for Bi 6s. A shell may have gaps between its marks, so its centre is a mean and needn't be a level. Weight in a distant band can pull a mark far out, and the centre too.", "The shares of the highest filled and the lowest empty state are means over any states that are degenerate with them. Those within 0.3 eV can differ, since a flatter band nearby can outweigh that state.", "The rest of the states lies in shells that aren't named, such as most elements' outer s, or in no orbital, as between the atoms. Most metals' empty p shells aren't projected on, so their neighbours' counts and shares take in part of that weight.", "These states are calculated without spin–orbit coupling, which would split Bi 6p.", "The remaining notes are on the crystal's structure and ground state.", "r²SCAN can choose the wrong magnetic order, or give one to a crystal that really has none."], "caution": "The crystal's structure or ground state is in some doubt; see the notes after the results.", "structure": {"cell": {"a": 6.919, "b": 7.494, "c": 9.285, "alpha": 106.36, "beta": 94.77, "gamma": 111.46}, "sites": [["Ag", "1a", 0, 0, 0], ["Bi", "2i", 0.1921, 0.7029, 0.6784], ["Bi", "2i", 0.3412, 0.1351, 0.5092], ["Bi", "2i", 0.4299, 0.7791, 0.0758], ["P", "2i", 0.0602, 0.264, 0.7683], ["P", "2i", 0.3462, 0.3957, 0.2432], ["O", "2i", 0.0593, 0.8051, 0.3994], ["O", "2i", 0.0887, 0.8254, 0.1305], ["O", "2i", 0.1221, 0.2343, 0.2352], ["O", "2i", 0.151, 0.4993, 0.8333], ["O", "2i", 0.2372, 0.1845, 0.7614], ["O", "2i", 0.3355, 0.9069, 0.8978], ["O", "2i", 0.3832, 0.3624, 0.0795], ["O", "2i", 0.351, 0.6084, 0.3173], ["O", "2i", 0.4449, 0.9656, 0.6284], ["O", "2i", 0.4822, 0.6279, 0.6546]], "relaxed_in": "r²SCAN", "starting_structure": "a guess, made by putting other elements into another crystal's structure, and relaxing or resizing it with learned potentials"}, "values": {"filled_shells": {"Ag 4d": {"electrons_per_atom": 9.4, "centre_eV": -2.58, "lower_mark_eV": -4.7, "upper_mark_eV": -0.9}, "Bi 6s": {"electrons_per_atom": 1.8, "centre_eV": -8.06, "lower_mark_eV": -10.3, "upper_mark_eV": -1.2}, "Bi 6p": {"electrons_per_atom": 1.3, "centre_eV": -3.84, "lower_mark_eV": -6.7, "upper_mark_eV": -1.2}, "P 3p": {"electrons_per_atom": 1.0, "centre_eV": -5.31, "lower_mark_eV": -6.4, "upper_mark_eV": -2.9}, "O 2p": {"electrons_per_atom": 5.0, "centre_eV": -2.98, "lower_mark_eV": -6.6, "upper_mark_eV": -0.8}}, "shares_within_0.3_eV_of_the_valence_band_top_percent": {"O 2p": 71, "Ag 4d": 18, "Bi 6s": 6, "Bi 6p": 2, "P 3p": 1, "the rest": 2}, "shares_within_0.3_eV_of_the_conduction_band_bottom_percent": {"O 2p": 48, "Ag 4d": 45, "P 3p": 1, "Bi 6s": 1, "Bi 6p": 1, "the rest": 4}, "shares_of_the_highest_filled_state_percent": {"O 2p": 70, "Ag 4d": 21, "Bi 6s": 5, "Bi 6p": 1, "P 3p": 1, "the rest": 2}, "shares_of_the_lowest_empty_state_percent": {"Ag 4d": 46, "O 2p": 46, "Bi 6p": 2, "P 3p": 1, "Bi 6s": 1, "the rest": 5}, "other_spins_edge_below_the_valence_band_top_eV": 0.24, "other_spins_edge_above_the_conduction_band_bottom_eV": 3.12, "top_and_bottom_have_opposite_spins": true}, "ground_state": {"method": "r²SCAN", "program": "our DFT code", "energy_above_hull_meV_per_atom": 0, "magnetic_order": "ferromagnetic", "kind_of_order_is_decided_in_this_method": false}, "notes_on_the_results": {"notes": ["The remaining notes are on the crystal's structure and ground state.", "The magnetic order is undecided, since the lowest states are too close to rank with confidence.", "The gap depends on the order: in r²SCAN and on the same k-points, another state, with opposed spins and no net moment, has a gap that is 0.09 eV wider.", "Without a U, the gap in r²SCAN of a compound with moments on an open d shell can be several times too narrow."]}, "run_times": {"this_property": ["Our DFT code, r²SCAN single point with density of states (31 atoms, 100 k-points, 567-point k-mesh for the density of states, spin-polarised): 16 min on 16 vCPUs (AMD EPYC)."]}}